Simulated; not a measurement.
{"material": "P-4m2 InGaSb₂(100) [zincblende (110)] on P-4m2 Ga₂AsP(112) [zincblende (110)]", "family": "junctions of semiconductors and insulators", "design": {"substrate": "Ga2AsP", "film": "InGaSb2", "fit": 1}, "method": "One abrupt interface between two stoichiometric slabs in vacuum, at 0 K, with the film strained to the substrate. Indices are on the axes of each space group's standard setting. Each crystal was relaxed beforehand in r²SCAN+rVV10 in VASP. The learned potential PET-MAD ranked its faces and endings, and with D3 chose the arrangement, and but for magnetic metals and some other magnets set the film's thinning and inner displacements and each slab's far face, which DFT holds as they are. r²SCAN+rVV10 in our DFT code (PAW, 480 eV, dipole correction) relaxed up to 6 Å on each side of the interface, and the same atoms of each slab alone, for up to three pairs of endings. The values are those of the pair with the highest work of separation less the cost of its two cuts, which is the potential's less what the bare slabs gain in DFT. Band edges are those of the unstrained bulk crystals in HSE06, plus any spin–orbit shift from r²SCAN in VASP, lined up by the atoms' potentials in each slab's middle, and followed to the interface along any field there.", "check_against_measurements": {"summary": "The valence offsets were compared with published measurements on 103 pairs, whatever face was measured, and the conduction offsets on 40, many of them derived from measured gaps. They were 0.91 and 0.93 eV off (root mean square). Half of the valence offsets were within 0.38 eV, but 19 missed by over 1 eV, and the worst by 3.9 eV. Sorted afterwards, those with a face that is said to be made neutral by a partly filled plane, or with a warning of a field, did no better than predicting no change, and those with a gap of over 6 eV were about 1.2 eV off. The work and the dipole are unchecked. About a fifth of the library was added after this comparison: most of its magnets, ordered alloys and semimetals, every crystal of over 24 atoms, and those with Pr, Nd or a noble gas.", "properties": {"valence offset": {"bar": "missed, with a mean error in a change of 0.92 eV, against a bar of 0.35 and 1.76 for predicting no change", "least_change_taken_as_resolved": "0.95 eV"}, "conduction offset": {"bar": "missed, with a mean error in a change of 0.70 eV, against a bar of 0.35 and 1.42 for predicting no change", "least_change_taken_as_resolved": "0.95 eV"}}}, "warnings": ["Under this face, InGaSb₂'s ordered cell has planes with unlike shares of In and Ga, where a random alloy's are alike. So its bare levels and the values belong to this ordering and ending, and needn't be the alloy's.", "Ga₂AsP is a small ordered cell, which stands for a crystal whose mixed atoms are usually disordered. Its gap and band edges may differ from a random one's by a few tenths of an eV.", "InGaSb₂ is a small ordered cell, which stands for a crystal whose mixed atoms are usually disordered. Its gap and band edges may differ from a random one's by a few tenths of an eV.", "Nothing tests how far the two crystals would react in time, or whether this interface could be grown. Other faces, endings or oxygen contents can give very different values."], "caution": "Some of these results are doubtful; see the notes after them.", "substrate": {"formula": "Ga2AsP", "space_group": "P-4m2", "lattice_lengths_A": [3.912, 3.912, 5.561], "face": "(112)", "cells_in_the_ending": 1, "outer_planes_before_relaxing": "Ga₂AsP, Ga₂AsP at 2.0 Å", "on_the_relaxed_bare_face": "each element's outermost atom lies at a depth of 0.0 Å for As, 0.1 Å for P and 0.7 Å for Ga", "hse06_gap_eV": 1.76, "r2scan_rvv10_gap_without_spin_orbit_coupling_eV": 1.45, "spin_orbit_coupling_included": true, "bare_ionisation_energy_eV": 5.39, "bare_electron_affinity_eV": 3.63}, "film": {"formula": "InGaSb2", "space_group": "P-4m2", "lattice_lengths_A": [4.445, 4.445, 6.388], "face": "(100)", "cells_in_the_ending": 1, "outer_planes_before_relaxing": "GaSb, InSb at 2.2 Å", "on_the_relaxed_bare_face": "each element's outermost atom lies at a depth of 0.0 Å for Sb, 0.9 Å for Ga and 2.4 Å for In", "note": "The lattice lengths are the unstrained crystal's, and the bare levels the strained film's.", "hse06_gap_eV": 0.11, "r2scan_rvv10_gap_without_spin_orbit_coupling_eV": 0.06, "spin_orbit_coupling_included": true, "bare_ionisation_energy_eV": 4.61, "bare_electron_affinity_eV": 4.49}, "fit": "3 cells of InGaSb₂(100) on 2 of Ga₂AsP(112), with [011] along [11-1], in 86.8 Å² and 156 atoms; the film is strained by +1.7% and +0.2% in the plane and −0.4% along its normal", "values": {"valence_offset_eV": 0.42, "conduction_offset_eV": -1.23, "work_of_separation_J_per_m2": 0.74, "shortest_distance_across_A": 2.41, "interface_dipole_eV": -0.36, "alignment": "straddling (type I), with the lower conduction edge in InGaSb₂ and the higher valence edge in InGaSb₂"}, "standard_errors": {}, "definitions": {"valence_offset_eV": "The film's valence edge less the substrate's.", "conduction_offset_eV": "The film's conduction edge less the substrate's.", "work_of_separation_J_per_m2": "The energy to part the interface into two relaxed slabs, with the film still strained.", "shortest_distance_across_A": "The shortest distance between an atom of the substrate and one of the film.", "interface_dipole_eV": "How far joining raises the film's levels against the substrate's, from where a common vacuum level puts them."}, "search": ["the learned potential PET-MAD, with D3's dispersion, relaxed 64 placings of 2 pairs of endings, and has a work of separation of 0.70 J/m² for this one", "Ga₂AsP ends, before relaxing and in one cell of its face, in Ga₂AsP, Ga₂AsP at 2.0 Å", "InGaSb₂ ends, before relaxing and in one cell of its face, in GaSb, InSb at 2.2 Å", "Ga₂AsP's indices are on its ordered cell's axes, and its (112) is the (110) face of its parent zincblende", "InGaSb₂'s indices are on its ordered cell's axes, and its (100) is the (110) face of its parent zincblende"], "other_endings": ["in the same DFT with InGaSb₂ ending in InSb, GaSb at 2.2 Å, which ranks 0.04 J/m² behind: valence offset +0.62 eV, conduction offset −1.03 eV, dipole −0.31 eV and work of separation 0.70 J/m², with a bare ionisation energy of 4.46 eV for InGaSb₂ and In–P nearest across (its joined cell's furthest atom, of Ga, moved 0.79 Å)"], "bonding": "shortest distance across 2.41 Å (Ga–Ga, the film's atom first); contacts within 1.17 times their covalent radii and 0.7 Å of both atoms' shortest: Ga–Ga 2.3 per nm² at 2.41–2.57 Å, Ga–P 1.2 per nm² at 2.45 Å, Ga–As 1.2 per nm² at 2.49 Å, Sb–P 1.2 per nm² at 2.53 Å, Sb–Ga 2.3 per nm² at 2.60–2.66 Å, Sb–As 1.2 per nm² at 2.78 Å", "structure": {"cell_A": [[0.0, 7.845, 0.0], [-11.065, 0.0, 0.0], [0.0, 0.0, 57.6]], "symbols": "Ga As P Ga Ga As P Ga Ga As P Ga Ga As P Ga Ga As P Ga Ga As P Ga Ga As P Ga Ga As P Ga Ga As P Ga Ga As P Ga Ga As P Ga Ga As P Ga Ga As P Ga Ga As P Ga Ga As P Ga Ga As P Ga Ga As P Ga Ga As P Ga Ga As P Ga Ga As P Ga Ga As P Ga Ga As P Ga Ga As P Ga Ga As P Ga In Sb Ga Sb In Sb Ga Sb In Sb Ga Sb In Sb Ga Sb In Sb Ga Sb In Sb Ga Sb In Sb Ga Sb In Sb Ga Sb In Sb Ga Sb In Sb Ga Sb In Sb Ga Sb In Sb Ga Sb In Sb Ga Sb In Sb Ga Sb In Sb Ga Sb", "substrate_atoms": 96, "positions_from_the_learned_potential_A": [[-3.71, 3.82, 7.47], [-2.58, 5.83, 6.79], [-2.62, 1.84, 6.91], [-3.8, 7.78, 7.5], [-1.37, 1.84, 8.93], [-5.54, 3.85, 9.02], [-5.54, 7.76, 9.06], [-1.41, 5.85, 8.97], [-4.12, 7.74, 10.98], [-2.74, 1.89, 10.98], [-2.75, 5.8, 10.97], [-4.15, 3.88, 11.03], [-1.38, 5.77, 12.91], [-5.53, 7.76, 12.95], [-5.53, 3.84, 12.95], [-1.38, 1.92, 12.98], [-4.15, 3.82, 14.87], [-2.77, 5.81, 14.91], [-2.77, 1.89, 14.91], [-4.15, 7.81, 14.94], [-1.38, 1.87, 16.84], [-5.53, 3.86, 16.87], [-5.53, 7.78, 16.87], [-1.38, 5.86, 16.9], [-4.15, 7.76, 18.8], [-2.77, 1.91, 18.83], [-2.77, 5.83, 18.83], [-4.15, 3.91, 18.87], [-1.38, 5.81, 20.76], [-5.53, 7.8, 20.79], [-5.53, 3.88, 20.79], [-1.38, 1.96, 20.83], [-4.15, 3.86, 22.72], [-2.77, 5.85, 22.75], [-2.77, 1.93, 22.75], [-4.15, 0.0, 22.79], [-1.32, 1.94, 24.63], [-5.6, 3.84, 24.67], [-5.58, 7.81, 24.69], [-1.33, 5.89, 24.7], [-4.1, 7.84, 26.51], [-2.75, 1.96, 26.54], [-2.85, 5.85, 26.47], [-4.2, 3.95, 26.61], [-1.79, 5.5, 28.5], [-5.18, 0.28, 28.66], [-5.41, 4.15, 28.63], [-1.42, 1.67, 28.55], [-9.24, 3.82, 7.47], [-8.11, 5.83, 6.79], [-8.15, 1.84, 6.91], [-9.33, 7.78, 7.5], [-6.9, 1.84, 8.93], [-0.01, 3.85, 9.02], [-0.0, 7.76, 9.06], [-6.94, 5.85, 8.97], [-9.65, 7.74, 10.98], [-8.27, 1.89, 10.98], [-8.28, 5.8, 10.97], [-9.68, 3.88, 11.03], [-6.92, 5.77, 12.91], [-11.07, 7.76, 12.95], [-0.0, 3.84, 12.95], [-6.92, 1.92, 12.98], [-9.68, 3.82, 14.87], [-8.3, 5.81, 14.91], [-8.3, 1.89, 14.91], [-9.68, 7.81, 14.94], [-6.92, 1.87, 16.84], [-0.0, 3.86, 16.87], [-11.07, 7.78, 16.87], [-6.92, 5.86, 16.9], [-9.68, 7.76, 18.8], [-8.3, 1.91, 18.83], [-8.3, 5.83, 18.83], [-9.68, 3.91, 18.87], [-6.92, 5.81, 20.76], [-11.07, 7.8, 20.79], [-0.0, 3.88, 20.79], [-6.92, 1.96, 20.83], [-9.68, 3.86, 22.72], [-8.3, 5.85, 22.75], [-8.3, 1.93, 22.75], [-9.68, 0.0, 22.79], [-6.99, 1.86, 24.71], [-10.98, 3.92, 24.77], [-11.03, 7.83, 24.75], [-6.94, 5.87, 24.75], [-9.74, 7.68, 26.78], [-8.29, 1.86, 26.79], [-8.23, 5.88, 26.76], [-9.59, 3.9, 26.83], [-6.72, 6.08, 28.62], [-0.21, 7.42, 28.73], [-0.19, 3.7, 28.55], [-6.73, 2.2, 28.62], [-10.02, 2.34, 50.07], [-11.02, 7.69, 50.81], [-10.31, 6.66, 48.45], [-0.24, 4.15, 48.39], [-10.28, 2.7, 46.18], [-0.08, 0.01, 46.18], [-10.28, 6.63, 43.97], [-0.21, 4.12, 43.97], [-10.28, 2.7, 41.75], [-0.08, 0.01, 41.75], [-10.28, 6.63, 39.54], [-0.21, 4.12, 39.54], [-10.28, 2.7, 37.32], [-0.08, 0.01, 37.32], [-10.32, 6.59, 35.15], [-0.22, 4.1, 35.08], [-10.06, 2.64, 32.96], [-0.12, 0.07, 33.04], [-10.46, 6.56, 30.91], [-0.38, 4.11, 31.05], [-6.33, 4.95, 50.07], [-7.34, 2.46, 50.81], [-6.62, 1.43, 48.45], [-7.61, 6.77, 48.39], [-6.59, 5.31, 46.18], [-7.46, 2.63, 46.18], [-6.59, 1.4, 43.97], [-7.58, 6.73, 43.97], [-6.59, 5.31, 41.75], [-7.46, 2.63, 41.75], [-6.59, 1.4, 39.54], [-7.58, 6.73, 39.54], [-6.59, 5.31, 37.32], [-7.46, 2.63, 37.32], [-6.52, 1.32, 35.23], [-7.63, 6.74, 35.17], [-6.56, 5.37, 32.99], [-7.28, 2.64, 33.08], [-7.39, 1.42, 30.8], [-7.86, 6.68, 30.89], [-2.64, 7.57, 50.07], [-3.65, 5.07, 50.81], [-2.93, 4.05, 48.45], [-3.93, 1.54, 48.39], [-2.9, 0.08, 46.18], [-3.77, 5.24, 46.18], [-2.9, 4.01, 43.97], [-3.9, 1.5, 43.97], [-2.9, 0.08, 41.75], [-3.77, 5.24, 41.75], [-2.9, 4.01, 39.54], [-3.9, 1.5, 39.54], [-2.9, 0.08, 37.32], [-3.77, 5.24, 37.32], [-2.93, 4.04, 35.02], [-3.86, 1.49, 35.06], [-2.93, 0.12, 32.77], [-3.8, 5.27, 32.71], [-3.46, 4.41, 30.13], [-3.37, 1.59, 30.35]], "relaxed_positions_A": [[-3.71, 3.82, 7.47], [-2.58, 5.83, 6.79], [-2.62, 1.84, 6.91], [-3.8, 7.78, 7.5], [-1.37, 1.84, 8.93], [-5.54, 3.85, 9.02], [-5.54, 7.76, 9.06], [-1.41, 5.85, 8.97], [-4.12, 7.74, 10.98], [-2.74, 1.89, 10.98], [-2.75, 5.8, 10.97], [-4.15, 3.88, 11.03], [-1.38, 5.77, 12.91], [-5.53, 7.76, 12.95], [-5.53, 3.84, 12.95], [-1.38, 1.92, 12.98], [-4.15, 3.82, 14.87], [-2.77, 5.81, 14.91], [-2.77, 1.89, 14.91], [-4.15, 7.81, 14.94], [-1.38, 1.87, 16.84], [-5.53, 3.86, 16.87], [-5.53, 7.78, 16.87], [-1.38, 5.86, 16.9], [-4.15, 7.76, 18.8], [-2.77, 1.91, 18.83], [-2.77, 5.83, 18.83], [-4.15, 3.91, 18.87], [-1.38, 5.81, 20.76], [-5.53, 7.8, 20.79], [-5.53, 3.88, 20.79], [-1.38, 1.96, 20.83], [-4.15, 3.86, 22.72], [-2.77, 5.85, 22.75], [-2.77, 1.93, 22.75], [-4.15, 0.0, 22.79], [-1.31, 1.93, 24.63], [-5.6, 3.84, 24.68], [-5.58, 7.81, 24.69], [-1.32, 5.9, 24.7], [-4.1, 7.85, 26.51], [-2.73, 1.97, 26.56], [-2.85, 5.87, 26.47], [-4.19, 3.96, 26.61], [-1.8, 5.5, 28.51], [-5.17, 0.29, 28.67], [-5.42, 4.14, 28.63], [-1.41, 1.67, 28.58], [-9.24, 3.82, 7.47], [-8.11, 5.83, 6.79], [-8.15, 1.84, 6.91], [-9.33, 7.78, 7.5], [-6.9, 1.84, 8.93], [-0.01, 3.85, 9.02], [-0.0, 7.76, 9.06], [-6.94, 5.85, 8.97], [-9.65, 7.74, 10.98], [-8.27, 1.89, 10.98], [-8.28, 5.8, 10.97], [-9.68, 3.88, 11.03], [-6.92, 5.77, 12.91], [-11.07, 7.76, 12.95], [0.0, 3.84, 12.95], [-6.92, 1.92, 12.98], [-9.68, 3.82, 14.87], [-8.3, 5.81, 14.91], [-8.3, 1.89, 14.91], [-9.68, 7.81, 14.94], [-6.92, 1.87, 16.84], [0.0, 3.86, 16.87], [-11.07, 7.78, 16.87], [-6.92, 5.86, 16.9], [-9.68, 7.76, 18.8], [-8.3, 1.91, 18.83], [-8.3, 5.83, 18.83], [-9.68, 3.91, 18.87], [-6.92, 5.81, 20.76], [-11.07, 7.8, 20.79], [0.0, 3.88, 20.79], [-6.92, 1.96, 20.83], [-9.68, 3.86, 22.72], [-8.3, 5.85, 22.75], [-8.3, 1.93, 22.75], [-9.68, 0.0, 22.79], [-6.99, 1.86, 24.71], [-10.98, 3.92, 24.77], [-11.03, 7.83, 24.75], [-6.93, 5.87, 24.76], [-9.74, 7.68, 26.78], [-8.31, 1.87, 26.79], [-8.22, 5.89, 26.76], [-9.6, 3.92, 26.84], [-6.73, 6.07, 28.63], [-0.2, 7.41, 28.73], [-0.19, 3.71, 28.58], [-6.74, 2.19, 28.63], [-10.02, 2.34, 50.08], [-11.02, 7.69, 50.82], [-10.31, 6.67, 48.46], [-0.23, 4.16, 48.4], [-10.27, 2.7, 46.19], [-0.08, 0.02, 46.19], [-10.27, 6.63, 43.98], [-0.2, 4.12, 43.98], [-10.27, 2.7, 41.77], [-0.08, 0.02, 41.77], [-10.27, 6.63, 39.55], [-0.2, 4.12, 39.55], [-10.27, 2.7, 37.34], [-0.08, 0.02, 37.34], [-10.32, 6.6, 35.16], [-0.21, 4.09, 35.09], [-10.04, 2.66, 32.98], [-0.13, 0.1, 33.06], [-10.46, 6.59, 30.94], [-0.36, 4.12, 31.07], [-6.33, 4.96, 50.08], [-7.33, 2.46, 50.82], [-6.62, 1.44, 48.46], [-7.61, 6.77, 48.4], [-6.58, 5.32, 46.19], [-7.45, 2.63, 46.19], [-6.59, 1.4, 43.98], [-7.58, 6.74, 43.98], [-6.58, 5.32, 41.77], [-7.45, 2.63, 41.77], [-6.59, 1.4, 39.55], [-7.58, 6.74, 39.55], [-6.58, 5.32, 37.34], [-7.45, 2.63, 37.34], [-6.52, 1.31, 35.25], [-7.63, 6.73, 35.17], [-6.55, 5.36, 33.0], [-7.27, 2.63, 33.11], [-7.43, 1.42, 30.82], [-7.86, 6.66, 30.9], [-2.64, 7.57, 50.08], [-3.64, 5.08, 50.82], [-2.93, 4.05, 48.46], [-3.92, 1.54, 48.4], [-2.89, 0.09, 46.19], [-3.76, 5.25, 46.19], [-2.9, 4.02, 43.98], [-3.89, 1.51, 43.98], [-2.89, 0.09, 41.77], [-3.76, 5.25, 41.77], [-2.9, 4.02, 39.55], [-3.89, 1.51, 39.55], [-2.89, 0.09, 37.34], [-3.76, 5.25, 37.34], [-2.93, 4.04, 35.03], [-3.86, 1.49, 35.07], [-2.94, 0.11, 32.78], [-3.78, 5.26, 32.72], [-3.5, 4.43, 30.12], [-3.4, 1.6, 30.36]], "largest_force_eV_per_A": 0.032}, "notes_on_the_results": {"warnings": ["r²SCAN inverts InGaSb₂'s bands, at least with spin–orbit coupling, so its shifts are those of its p and s levels at Γ, which were told apart once beforehand. Its edges are less sure for that."]}, "run_times": ["structure search with the learned potential PET-MAD and D3 (156 atoms): 296 s on 16 vCPUs (AMD EPYC).", "r²SCAN+rVV10 potentials and edges of a bulk crystal in our DFT code, 2 runs (4 atoms): 4 to 7 s each on 16 vCPUs (AMD EPYC, Intel Xeon).", "HSE06 band edges of a bulk crystal in our DFT code, 2 runs (4 atoms): 6 s each on 16 vCPUs (AMD EPYC).", "r²SCAN+rVV10 relaxation of a slab in our DFT code, 5 runs (60 to 156 atoms): 74 to 301 s each on 16 vCPUs (AMD EPYC).", "r²SCAN+rVV10 single point of a slab in our DFT code, 5 runs (60 to 156 atoms): 49 to 253 s each on 16 vCPUs (AMD EPYC)."]}